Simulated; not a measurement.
{"material": "Pm-3m Ba₃SnO(100) on Pbam PbZrO₃(001)", "family": "metals on semiconductors and insulators", "design": {"substrate": "PbZrO3", "film": "Ba3SnO", "fit": 1}, "method": "One abrupt interface between two stoichiometric slabs in vacuum, at 0 K, with the film strained to the substrate. Indices are on the axes of each space group's standard setting. Each crystal was relaxed beforehand in r²SCAN+rVV10 in VASP. The learned potential PET-MAD ranked its faces and endings, and with D3 chose the arrangement, and but for magnetic metals and some other magnets set the film's thinning and inner displacements and each slab's far face, which DFT holds as they are. r²SCAN+rVV10 in our DFT code (PAW, 480 eV, dipole correction) relaxed up to 6 Å on each side of the interface, and the same atoms of each slab alone, for up to three pairs of endings. The values are those of the pair with the highest work of separation less the cost of its two cuts, which is the potential's less what the bare slabs gain in DFT. Band edges are those of the unstrained bulk crystals in HSE06, plus any spin–orbit shift from r²SCAN in VASP, lined up by the atoms' potentials in each slab's middle, and followed to the interface along any field there.", "check_against_measurements": {"summary": "The barriers were compared with published measurements on 249 pairs, whatever face was measured and with a pair's two barriers related by its measured gap, and were 0.45 eV off for electrons and 0.53 for holes (root mean square), with the largest misses on wide gaps. Their differences between two substrates under one metal beat predicting none, though for electrons only narrowly without the gaps of over 5 eV, but those between two metals on one substrate didn't: they were 0.44 eV off against 0.38, though 70% of those measured at 0.2 eV or more had the right sign. The works were compared with those of 62 pairs, mostly from liquid drops on ceramics or glass and then raised by 28% (the median by which the solid metals' calculated surface energies exceed their liquids' measured surface tensions), and were 0.76 J/m² too high on average, most of all on nitrides, SiC and diamond, and their differences were worse than predicting none (1.04 against 0.54 J/m²). The dipole is unchecked. Where two metals' barriers were calculated to differ by 0.65 eV or more, the measured difference was typically a third of that, so a ranking of metals is the calculation's, and may not hold in real contacts. The 25 electron barriers that were calculated at 0.6 eV or less, with 1.5 eV or more for holes, were 0.5 eV too low on average. About a fifth of the library was added after this comparison: most of its magnets, ordered alloys and semimetals, every crystal of over 24 atoms, and those with Pr, Nd or a noble gas. Eleven electron barriers with those metals, seven of them Cr's, were then 0.77 eV off, or 0.43 without Cr on BN, which was 2.2 eV too low. Three more were stopped unfinished.", "properties": {"electron barrier": {"bar": "missed, with an error in a change of substrate of 0.63 eV, against a bar of 0.40 and 1.31 for predicting no change", "least_change_taken_as_resolved": "0.65 eV"}, "hole barrier": {"bar": "missed, with an error in a change of substrate of 0.80 eV, against a bar of 0.40 and 1.71 for predicting no change", "least_change_taken_as_resolved": "0.8 eV"}}, "failed": {"a barrier's change between two metals on one substrate": "an error of 0.44 eV, against a bar of 0.40 and 0.38 for predicting no change", "work of separation": "an error in a change of 1.04 J/m², against a bar of 0.45 and 0.54 for predicting no change"}}, "known_limit": "Against measurements of liquid metals on crystals with a gap, this method's works of separation did worse than predicting no change. They are those of ideal, clean faces, and can be many times the measured ones, above all on diamond, SiC and nitrides.", "warnings": ["Only those faces of PbZrO₃ that have small cells were tried, so it may have one of lower energy.", "Nothing tests how far the two crystals would react in time, or whether this interface could be grown. Other faces, endings or oxygen contents can give very different values."], "caution": "Some of these results are doubtful; see the notes after them.", "substrate": {"formula": "PbZrO3", "space_group": "Pbam", "lattice_lengths_A": [5.88, 11.804, 8.193], "face": "(001)", "cells_in_the_ending": 1, "outer_planes_before_relaxing": "O₄, Zr₄O₄ at 0.5 Å, Pb₄O₄ at 2.4 Å", "on_the_relaxed_bare_face": "each element's outermost atom lies at a depth of 0.0 Å for O, 0.6 Å for Zr and 1.9 Å for Pb", "hse06_gap_eV": 3.53, "r2scan_rvv10_gap_without_spin_orbit_coupling_eV": 3.12, "spin_orbit_coupling_included": true, "bare_ionisation_energy_eV": 5.91, "bare_electron_affinity_eV": 2.38}, "film": {"formula": "Ba3SnO", "space_group": "Pm-3m", "lattice_lengths_A": [5.438, 5.438, 5.438], "face": "(100)", "cells_in_the_ending": 1, "outer_planes_before_relaxing": "Ba₂O, BaSn at 2.7 Å", "on_the_relaxed_bare_face": "each element's outermost atom lies at a depth of 0.0 Å for Ba, 0.3 Å for O and 2.7 Å for Sn", "note": "The lattice lengths are the unstrained crystal's, and the bare levels the strained film's.", "bare_work_function_eV": 2.64}, "fit": "5 cells of Ba₃SnO(100) on 2 of PbZrO₃(001), with [02-1] along [100], in 138.8 Å² and 315 atoms; the film is strained by −2.9% and −3.3% in the plane and +2.5% along its normal", "values": {"electron_barrier_eV": 0.12, "hole_barrier_eV": 3.41, "work_of_separation_J_per_m2": 1.15, "shortest_distance_across_A": 2.04, "interface_dipole_eV": 0.13}, "standard_errors": {}, "definitions": {"electron_barrier_eV": "The substrate's conduction edge less the Fermi level.", "hole_barrier_eV": "The Fermi level less the substrate's valence edge.", "work_of_separation_J_per_m2": "The energy to part the interface into two relaxed slabs, with the film still strained.", "shortest_distance_across_A": "The shortest distance between an atom of the substrate and one of the film.", "interface_dipole_eV": "How far joining raises the film's levels against the substrate's, from where a common vacuum level puts them."}, "search": ["the learned potential PET-MAD, with D3's dispersion, relaxed 48 placings of 6 pairs of endings, and has a work of separation of 1.13 J/m² for this one", "PbZrO₃ ends, before relaxing and in one cell of its face, in O₄, Zr₄O₄ at 0.5 Å, Pb₄O₄ at 2.4 Å", "Ba₃SnO ends, before relaxing and in one cell of its face, in Ba₂O, BaSn at 2.7 Å"], "other_endings": ["in the same DFT with PbZrO₃ ending in Zr₄O₄, O₄ at 0.5 Å, Pb₄O₄ at 2.3 Å, which ranks 0.04 J/m² behind: electron barrier −0.14 eV, hole barrier 3.67 eV, dipole +0.35 eV and work of separation 1.10 J/m², with a bare ionisation energy of 5.96 eV for PbZrO₃ and O–Zr nearest across (its joined cell's furthest atom, of O, moved 1.35 Å; less sure, for charge in r²SCAN's own bands, a negative barrier, a rearranged joined cell and the start of a reaction or of mixing)", "in the same DFT with PbZrO₃ ending in Zr₄O₄, O₄ at 0.5 Å, Pb₄O₄ at 2.3 Å and Ba₃SnO ending in BaSn, Ba₂O at 2.7 Å, which ranks 0.29 J/m² behind: electron barrier 0.48 eV, hole barrier 3.05 eV, dipole +0.05 eV and work of separation 0.86 J/m², with a bare ionisation energy of 5.96 eV for PbZrO₃, a bare work function of 2.96 eV for Ba₃SnO and Ba–O nearest across (its joined cell's furthest atom, of Sn, moved 2.05 Å; less sure, for a rearranged joined cell and the start of a reaction or of mixing)"], "bonding": "shortest distance across 2.04 Å (O–Zr, the film's atom first); contacts within 1.17 times their covalent radii and 0.7 Å of both atoms' shortest: O–Zr 2.2 per nm² at 2.04–2.07 Å, Ba–O 15.8 per nm² at 2.59–3.05 Å, Ba–Zr 1.4 per nm² at 3.37–3.72 Å", "structure": {"cell_A": [[11.761, 0.0, 0.0], [0.0, 11.804, 0.0], [0.0, 0.0, 53.76]], "symbols": "Pb Pb Pb Pb O O O O O O O O Zr Zr Zr Zr O O O O Pb Pb Pb Pb O O O O O O O O Zr Zr Zr Zr O O O O Pb Pb Pb Pb O O O O O O O O Zr Zr Zr Zr O O O O Pb Pb Pb Pb O O O O O O O O Zr Zr Zr Zr O O O O Pb Pb Pb Pb O O O O O O O O Zr Zr Zr Zr O O O O Pb Pb Pb Pb O O O O O O O O Zr Zr Zr Zr O O O O Pb Pb Pb Pb O O O O O O O O Zr Zr Zr Zr O O O O Pb Pb Pb Pb O O O O O O O O Zr Zr Zr Zr O O O O Pb Pb Pb Pb O O O O O O O O Zr Zr Zr Zr O O O O Pb Pb Pb Pb O O O O O O O O Zr Zr Zr Zr O O O O Pb Pb Pb Pb O O O O O O O O Zr Zr Zr Zr O O O O Pb Pb Pb Pb O O O O O O O O Zr Zr Zr Zr O O O O Ba Sn Ba Ba O Ba Sn Ba Ba O Ba Sn Ba Ba O Ba Sn Ba Ba O Ba Sn Ba Ba O Ba Sn Ba Ba O Ba Sn Ba Ba O Ba Sn Ba Ba O Ba Sn Ba Ba O Ba Sn Ba Ba O Ba Sn Ba Ba O Ba Sn Ba Ba O Ba Sn Ba Ba O Ba Sn Ba Ba O Ba Sn Ba Ba O", "substrate_atoms": 240, "positions_from_the_learned_potential_A": [[0.82, 1.59, 6.92], [4.79, 10.03, 7.26], [3.76, 4.32, 6.92], [1.85, 7.67, 7.26], [1.24, 9.85, 7.23], [4.61, 2.26, 7.39], [4.18, 7.85, 7.23], [1.67, 3.64, 7.39], [0.28, 0.32, 8.82], [3.23, 5.58, 8.82], [0.26, 6.09, 9.06], [3.19, 11.62, 9.05], [4.49, 7.27, 9.19], [1.43, 4.41, 9.32], [4.36, 1.49, 9.33], [1.54, 10.44, 9.19], [5.47, 9.19, 9.33], [0.03, 3.01, 9.83], [2.97, 2.89, 9.83], [2.53, 8.52, 9.33], [1.24, 1.54, 11.31], [4.63, 10.25, 11.33], [4.18, 4.36, 11.31], [1.69, 7.46, 11.32], [1.18, 10.56, 11.25], [4.71, 1.02, 11.33], [4.12, 7.15, 11.26], [1.77, 4.88, 11.34], [0.18, 2.82, 13.1], [5.7, 8.99, 13.1], [2.76, 8.72, 13.1], [3.12, 3.09, 13.1], [1.42, 4.43, 13.36], [4.46, 7.37, 13.36], [1.52, 10.34, 13.36], [4.36, 1.47, 13.36], [0.0, 5.9, 13.54], [2.94, 0.0, 13.54], [0.0, 0.0, 13.75], [2.94, 5.9, 13.75], [1.19, 1.45, 15.41], [4.69, 10.35, 15.41], [4.13, 4.45, 15.41], [1.75, 7.35, 15.41], [1.32, 9.95, 15.41], [4.56, 1.86, 15.41], [4.26, 7.76, 15.41], [1.62, 4.04, 15.41], [0.0, 0.0, 17.06], [2.94, 5.9, 17.06], [0.0, 5.9, 17.27], [2.94, 0.0, 17.27], [4.46, 7.37, 17.45], [1.42, 4.43, 17.45], [4.36, 1.47, 17.45], [1.52, 10.34, 17.45], [5.7, 8.99, 17.72], [0.18, 2.82, 17.72], [3.12, 3.09, 17.72], [2.76, 8.72, 17.72], [1.23, 1.52, 19.5], [4.65, 10.28, 19.5], [4.17, 4.38, 19.5], [1.71, 7.42, 19.5], [1.18, 10.69, 19.5], [4.7, 1.11, 19.5], [4.12, 7.01, 19.5], [1.76, 4.79, 19.5], [0.18, 2.82, 21.29], [5.7, 8.99, 21.29], [2.76, 8.72, 21.29], [3.12, 3.09, 21.29], [1.42, 4.43, 21.55], [4.46, 7.37, 21.55], [1.52, 10.34, 21.55], [4.36, 1.47, 21.55], [0.0, 5.9, 21.74], [2.94, 0.0, 21.74], [0.0, 0.0, 21.94], [2.94, 5.9, 21.94], [1.19, 1.45, 23.6], [4.69, 10.35, 23.6], [4.13, 4.45, 23.6], [1.75, 7.35, 23.6], [1.32, 9.95, 23.6], [4.56, 1.86, 23.6], [4.26, 7.76, 23.6], [1.62, 4.04, 23.6], [0.0, 0.0, 25.26], [2.94, 5.9, 25.26], [0.09, 6.01, 25.65], [2.83, 0.1, 25.55], [4.45, 7.43, 25.61], [1.42, 4.43, 25.58], [4.4, 1.45, 25.58], [1.51, 10.33, 25.59], [5.75, 8.97, 25.96], [0.21, 2.8, 25.85], [3.1, 3.08, 25.9], [2.74, 8.7, 25.86], [1.42, 1.48, 27.32], [4.92, 10.24, 27.85], [4.46, 4.43, 27.34], [1.35, 7.4, 27.39], [1.29, 10.63, 27.73], [4.39, 1.17, 27.69], [4.05, 7.11, 27.69], [1.8, 4.73, 27.68], [0.12, 3.03, 29.84], [5.75, 8.86, 29.66], [2.81, 8.89, 29.96], [3.05, 2.97, 30.05], [1.66, 4.46, 29.59], [4.15, 7.4, 29.59], [1.4, 10.43, 29.66], [4.29, 1.36, 29.61], [0.14, 5.82, 30.04], [2.98, 11.71, 30.34], [0.03, 0.04, 30.3], [2.95, 5.93, 30.43], [6.7, 1.59, 6.92], [10.67, 10.03, 7.26], [9.64, 4.32, 6.92], [7.73, 7.67, 7.26], [7.12, 9.85, 7.23], [10.49, 2.26, 7.39], [10.07, 7.85, 7.23], [7.55, 3.64, 7.39], [6.16, 0.32, 8.82], [9.11, 5.58, 8.82], [6.14, 6.09, 9.06], [9.07, 11.62, 9.05], [10.37, 7.27, 9.19], [7.31, 4.41, 9.32], [10.24, 1.49, 9.33], [7.42, 10.44, 9.19], [11.35, 9.19, 9.33], [5.91, 3.01, 9.83], [8.85, 2.89, 9.83], [8.41, 8.52, 9.33], [7.12, 1.54, 11.31], [10.51, 10.25, 11.33], [10.06, 4.36, 11.31], [7.57, 7.46, 11.32], [7.06, 10.56, 11.25], [10.59, 1.02, 11.33], [10.0, 7.15, 11.26], [7.65, 4.88, 11.34], [6.06, 2.82, 13.1], [11.58, 8.99, 13.1], [8.64, 8.72, 13.1], [9.0, 3.09, 13.1], [7.3, 4.43, 13.36], [10.34, 7.37, 13.36], [7.4, 10.34, 13.36], [10.24, 1.47, 13.36], [5.88, 5.9, 13.54], [8.82, 0.0, 13.54], [5.88, 0.0, 13.75], [8.82, 5.9, 13.75], [7.07, 1.45, 15.41], [10.57, 10.35, 15.41], [10.01, 4.45, 15.41], [7.63, 7.35, 15.41], [7.2, 9.95, 15.41], [10.44, 1.86, 15.41], [10.14, 7.76, 15.41], [7.5, 4.04, 15.41], [5.88, 0.0, 17.06], [8.82, 5.9, 17.06], [5.88, 5.9, 17.27], [8.82, 0.0, 17.27], [10.34, 7.37, 17.45], [7.3, 4.43, 17.45], [10.24, 1.47, 17.45], [7.4, 10.34, 17.45], [11.58, 8.99, 17.72], [6.06, 2.82, 17.72], [9.0, 3.09, 17.72], [8.64, 8.72, 17.72], [7.11, 1.52, 19.5], [10.53, 10.28, 19.5], [10.05, 4.38, 19.5], [7.59, 7.42, 19.5], [7.06, 10.69, 19.5], [10.59, 1.11, 19.5], [10.0, 7.01, 19.5], [7.64, 4.79, 19.5], [6.06, 2.82, 21.29], [11.58, 8.99, 21.29], [8.64, 8.72, 21.29], [9.0, 3.09, 21.29], [7.3, 4.43, 21.55], [10.34, 7.37, 21.55], [7.4, 10.34, 21.55], [10.24, 1.47, 21.55], [5.88, 5.9, 21.74], [8.82, 0.0, 21.74], [5.88, 0.0, 21.94], [8.82, 5.9, 21.94], [7.07, 1.45, 23.6], [10.57, 10.35, 23.6], [10.01, 4.45, 23.6], [7.63, 7.35, 23.6], [7.2, 9.95, 23.6], [10.44, 1.86, 23.6], [10.14, 7.76, 23.6], [7.5, 4.04, 23.6], [5.88, 0.0, 25.26], [8.82, 5.9, 25.26], [5.78, 5.8, 25.66], [8.81, 0.01, 25.51], [10.25, 7.35, 25.64], [7.36, 4.43, 25.63], [10.21, 1.48, 25.6], [7.42, 10.33, 25.65], [11.66, 8.93, 25.97], [5.96, 2.88, 25.99], [8.9, 3.02, 25.93], [8.82, 8.86, 25.94], [7.28, 1.86, 27.81], [10.3, 9.85, 27.67], [9.85, 4.49, 28.17], [7.42, 7.52, 28.45], [7.24, 10.55, 27.81], [10.62, 1.19, 27.66], [10.28, 7.38, 27.84], [7.44, 4.45, 27.78], [5.92, 2.77, 29.62], [0.0, 8.88, 30.0], [8.77, 8.81, 29.94], [8.93, 2.97, 29.72], [7.05, 4.5, 29.92], [10.41, 7.27, 30.03], [7.63, 10.58, 29.93], [10.52, 1.5, 29.56], [5.79, 6.06, 29.89], [8.96, 0.24, 30.17], [5.88, 0.05, 30.03], [8.74, 5.86, 29.85], [10.43, 6.36, 46.84], [11.62, 9.9, 46.35], [1.03, 7.54, 43.81], [9.26, 8.73, 43.81], [10.44, 6.36, 43.94], [10.44, 6.36, 41.01], [11.62, 9.9, 41.01], [1.04, 7.54, 38.22], [9.27, 8.72, 38.22], [10.44, 6.36, 38.22], [10.68, 6.49, 35.55], [11.57, 9.92, 35.34], [1.36, 7.49, 32.03], [8.98, 8.88, 32.91], [10.37, 6.98, 32.05], [1.03, 1.64, 46.84], [2.21, 5.18, 46.35], [3.38, 2.82, 43.81], [11.61, 4.0, 43.81], [1.03, 1.64, 43.94], [1.04, 1.64, 41.01], [2.21, 5.18, 41.01], [3.39, 2.82, 38.22], [11.62, 4.0, 38.22], [1.04, 1.64, 38.22], [0.9, 1.81, 35.58], [2.21, 5.16, 35.21], [3.13, 2.81, 32.76], [11.43, 3.9, 32.4], [0.88, 1.71, 33.0], [5.73, 4.0, 46.84], [6.91, 7.54, 46.35], [8.09, 5.18, 43.81], [4.56, 6.36, 43.81], [5.73, 4.0, 43.94], [5.74, 4.0, 41.01], [6.92, 7.54, 41.01], [8.09, 5.18, 38.22], [4.56, 6.36, 38.22], [5.74, 4.0, 38.22], [5.79, 3.87, 35.57], [6.94, 7.5, 35.45], [8.47, 5.42, 33.1], [4.82, 6.1, 32.72], [6.78, 4.21, 31.89], [8.08, 11.08, 46.84], [9.26, 2.82, 46.35], [10.44, 0.46, 43.81], [6.91, 1.64, 43.81], [8.09, 11.09, 43.94], [8.09, 11.09, 41.01], [9.27, 2.82, 41.01], [10.44, 0.46, 38.22], [6.92, 1.64, 38.22], [8.09, 11.09, 38.22], [7.85, 11.13, 35.51], [9.25, 2.79, 35.26], [10.56, 0.26, 32.74], [7.17, 1.63, 31.91], [7.46, 10.6, 31.96], [3.38, 8.72, 46.84], [4.56, 0.46, 46.35], [5.73, 9.9, 43.81], [2.21, 11.09, 43.81], [3.38, 8.72, 43.94], [3.39, 8.72, 41.01], [4.56, 0.46, 41.01], [5.74, 9.9, 38.22], [2.21, 11.09, 38.22], [3.39, 8.72, 38.22], [3.46, 8.59, 35.33], [4.53, 0.51, 35.22], [4.95, 10.14, 31.93], [2.07, 11.29, 33.07], [3.65, 8.23, 32.81]], "relaxed_positions_A": [[0.82, 1.59, 6.92], [4.79, 10.03, 7.26], [3.76, 4.32, 6.92], [1.85, 7.67, 7.26], [1.24, 9.85, 7.23], [4.61, 2.26, 7.39], [4.18, 7.85, 7.23], [1.67, 3.64, 7.39], [0.28, 0.32, 8.82], [3.23, 5.58, 8.82], [0.26, 6.09, 9.06], [3.19, 11.62, 9.05], [4.49, 7.27, 9.19], [1.43, 4.41, 9.32], [4.36, 1.49, 9.33], [1.54, 10.44, 9.19], [5.47, 9.19, 9.33], [0.03, 3.01, 9.83], [2.97, 2.89, 9.83], [2.53, 8.52, 9.33], [1.24, 1.54, 11.31], [4.63, 10.25, 11.33], [4.18, 4.36, 11.31], [1.69, 7.46, 11.32], [1.18, 10.56, 11.25], [4.71, 1.02, 11.33], [4.12, 7.15, 11.26], [1.77, 4.88, 11.34], [0.18, 2.82, 13.1], [5.7, 8.99, 13.1], [2.76, 8.72, 13.1], [3.12, 3.09, 13.1], [1.42, 4.43, 13.36], [4.46, 7.37, 13.36], [1.52, 10.34, 13.36], [4.36, 1.47, 13.36], [0.0, 5.9, 13.54], [2.94, 0.0, 13.54], [0.0, 0.0, 13.75], [2.94, 5.9, 13.75], [1.19, 1.45, 15.41], [4.69, 10.35, 15.41], [4.13, 4.45, 15.41], [1.75, 7.35, 15.41], [1.32, 9.95, 15.41], [4.56, 1.86, 15.41], [4.26, 7.76, 15.41], [1.62, 4.04, 15.41], [0.0, 0.0, 17.06], [2.94, 5.9, 17.06], [0.0, 5.9, 17.27], [2.94, 0.0, 17.27], [4.46, 7.37, 17.45], [1.42, 4.43, 17.45], [4.36, 1.47, 17.45], [1.52, 10.34, 17.45], [5.7, 8.99, 17.72], [0.18, 2.82, 17.72], [3.12, 3.09, 17.72], [2.76, 8.72, 17.72], [1.23, 1.52, 19.5], [4.65, 10.28, 19.5], [4.17, 4.38, 19.5], [1.71, 7.42, 19.5], [1.18, 10.69, 19.5], [4.7, 1.11, 19.5], [4.12, 7.01, 19.5], [1.76, 4.79, 19.5], [0.18, 2.82, 21.29], [5.7, 8.99, 21.29], [2.76, 8.72, 21.29], [3.12, 3.09, 21.29], [1.42, 4.43, 21.55], [4.46, 7.37, 21.55], [1.52, 10.34, 21.55], [4.36, 1.47, 21.55], [0.0, 5.9, 21.74], [2.94, 0.0, 21.74], [0.0, 0.0, 21.94], [2.94, 5.9, 21.94], [1.19, 1.45, 23.6], [4.69, 10.35, 23.6], [4.13, 4.45, 23.6], [1.75, 7.35, 23.6], [1.32, 9.95, 23.6], [4.56, 1.86, 23.6], [4.26, 7.76, 23.6], [1.62, 4.04, 23.6], [0.0, 0.0, 25.26], [2.94, 5.9, 25.26], [0.08, 6.03, 25.7], [2.9, 0.02, 25.64], [4.43, 7.45, 25.62], [1.38, 4.4, 25.65], [4.38, 1.46, 25.62], [1.46, 10.34, 25.66], [5.68, 9.03, 25.85], [0.04, 2.96, 25.69], [3.14, 3.1, 25.87], [2.67, 8.67, 25.83], [1.63, 1.22, 27.75], [4.82, 10.38, 27.8], [4.41, 4.46, 27.35], [1.34, 7.5, 27.51], [1.26, 10.57, 27.77], [4.72, 1.11, 27.65], [4.09, 7.18, 27.68], [1.82, 4.68, 27.72], [0.13, 3.0, 29.95], [5.82, 8.94, 29.73], [2.95, 9.05, 29.98], [3.09, 3.03, 30.17], [1.65, 4.49, 29.65], [4.3, 7.49, 29.57], [1.83, 10.75, 29.86], [4.24, 1.38, 29.67], [0.1, 5.78, 30.01], [3.14, 11.9, 30.96], [0.05, 0.04, 29.91], [2.92, 6.06, 30.31], [6.7, 1.59, 6.92], [10.67, 10.03, 7.26], [9.64, 4.32, 6.92], [7.73, 7.67, 7.26], [7.12, 9.85, 7.23], [10.49, 2.26, 7.39], [10.07, 7.85, 7.23], [7.55, 3.64, 7.39], [6.16, 0.32, 8.82], [9.11, 5.58, 8.82], [6.14, 6.09, 9.06], [9.07, 11.62, 9.05], [10.37, 7.27, 9.19], [7.31, 4.41, 9.32], [10.24, 1.49, 9.33], [7.42, 10.44, 9.19], [11.35, 9.19, 9.33], [5.91, 3.01, 9.83], [8.85, 2.89, 9.83], [8.41, 8.52, 9.33], [7.12, 1.54, 11.31], [10.51, 10.25, 11.33], [10.06, 4.36, 11.31], [7.57, 7.46, 11.32], [7.06, 10.56, 11.25], [10.59, 1.02, 11.33], [10.0, 7.15, 11.26], [7.65, 4.88, 11.34], [6.06, 2.82, 13.1], [11.58, 8.99, 13.1], [8.64, 8.72, 13.1], [9.0, 3.09, 13.1], [7.3, 4.43, 13.36], [10.34, 7.37, 13.36], [7.4, 10.34, 13.36], [10.24, 1.47, 13.36], [5.88, 5.9, 13.54], [8.82, 0.0, 13.54], [5.88, 0.0, 13.75], [8.82, 5.9, 13.75], [7.07, 1.45, 15.41], [10.57, 10.35, 15.41], [10.01, 4.45, 15.41], [7.63, 7.35, 15.41], [7.2, 9.95, 15.41], [10.44, 1.86, 15.41], [10.14, 7.76, 15.41], [7.5, 4.04, 15.41], [5.88, 0.0, 17.06], [8.82, 5.9, 17.06], [5.88, 5.9, 17.27], [8.82, 0.0, 17.27], [10.34, 7.37, 17.45], [7.3, 4.43, 17.45], [10.24, 1.47, 17.45], [7.4, 10.34, 17.45], [11.58, 8.99, 17.72], [6.06, 2.82, 17.72], [9.0, 3.09, 17.72], [8.64, 8.72, 17.72], [7.11, 1.52, 19.5], [10.53, 10.28, 19.5], [10.05, 4.38, 19.5], [7.59, 7.42, 19.5], [7.06, 10.69, 19.5], [10.59, 1.11, 19.5], [10.0, 7.01, 19.5], [7.64, 4.79, 19.5], [6.06, 2.82, 21.29], [11.58, 8.99, 21.29], [8.64, 8.72, 21.29], [9.0, 3.09, 21.29], [7.3, 4.43, 21.55], [10.34, 7.37, 21.55], [7.4, 10.34, 21.55], [10.24, 1.47, 21.55], [5.88, 5.9, 21.74], [8.82, 0.0, 21.74], [5.88, 0.0, 21.94], [8.82, 5.9, 21.94], [7.07, 1.45, 23.6], [10.57, 10.35, 23.6], [10.01, 4.45, 23.6], [7.63, 7.35, 23.6], [7.2, 9.95, 23.6], [10.44, 1.86, 23.6], [10.14, 7.76, 23.6], [7.5, 4.04, 23.6], [5.88, 0.0, 25.26], [8.82, 5.9, 25.26], [5.76, 5.84, 25.61], [8.81, 0.02, 25.37], [10.25, 7.41, 25.7], [7.33, 4.44, 25.64], [10.24, 1.51, 25.64], [7.45, 10.34, 25.67], [11.61, 8.92, 26.06], [5.98, 2.9, 25.96], [8.91, 3.08, 25.91], [8.62, 8.69, 25.91], [7.1, 1.61, 27.78], [10.7, 10.21, 28.2], [9.87, 4.5, 27.88], [7.61, 7.47, 28.05], [7.18, 10.59, 27.76], [10.49, 1.29, 27.67], [9.96, 6.96, 27.8], [7.52, 4.77, 27.73], [5.89, 2.83, 29.37], [-0.09, 8.69, 29.61], [8.78, 8.75, 29.88], [8.77, 2.97, 29.74], [7.04, 4.5, 29.84], [10.29, 7.14, 30.01], [7.56, 10.43, 29.88], [10.35, 1.67, 29.55], [5.72, 6.04, 29.94], [8.99, 0.11, 30.01], [5.87, 0.02, 29.97], [8.68, 5.78, 30.06], [10.38, 6.14, 46.87], [11.56, 9.68, 46.38], [0.98, 7.32, 43.84], [9.21, 8.51, 43.84], [10.38, 6.14, 43.97], [10.39, 6.14, 41.04], [11.57, 9.68, 41.04], [0.98, 7.32, 38.25], [9.22, 8.5, 38.25], [10.39, 6.14, 38.25], [10.66, 6.29, 35.5], [11.36, 9.71, 35.57], [1.3, 7.6, 31.8], [8.78, 8.67, 32.93], [10.36, 7.0, 32.05], [0.97, 1.42, 46.87], [2.15, 4.96, 46.38], [3.33, 2.6, 43.84], [11.56, 3.78, 43.84], [0.98, 1.42, 43.97], [0.98, 1.42, 41.04], [2.16, 4.96, 41.04], [3.34, 2.6, 38.25], [11.57, 3.78, 38.25], [0.98, 1.42, 38.25], [0.7, 1.54, 35.59], [2.19, 4.84, 35.3], [3.1, 2.29, 32.74], [11.55, 3.54, 32.52], [0.87, 1.28, 33.07], [5.68, 3.78, 46.87], [6.86, 7.32, 46.38], [8.03, 4.96, 43.84], [4.51, 6.15, 43.84], [5.68, 3.78, 43.97], [5.69, 3.78, 41.04], [6.86, 7.32, 41.04], [8.04, 4.96, 38.25], [4.51, 6.14, 38.25], [5.69, 3.78, 38.25], [5.77, 3.69, 35.53], [6.96, 7.18, 35.5], [8.52, 5.22, 32.89], [4.6, 5.81, 32.48], [6.67, 4.13, 31.84], [8.03, 10.86, 46.87], [9.21, 2.6, 46.38], [10.39, 0.24, 43.84], [6.86, 1.42, 43.84], [8.03, 10.87, 43.97], [8.04, 10.87, 41.04], [9.22, 2.6, 41.04], [10.39, 0.24, 38.25], [6.86, 1.42, 38.25], [8.04, 10.87, 38.25], [7.87, 11.05, 35.43], [9.18, 2.67, 35.38], [10.72, -0.26, 32.24], [7.29, 1.56, 31.73], [7.53, 10.58, 31.95], [3.33, 8.5, 46.87], [4.51, 0.24, 46.38], [5.68, 9.68, 43.84], [2.15, 10.87, 43.84], [3.33, 8.51, 43.97], [3.34, 8.5, 41.04], [4.51, 0.24, 41.04], [5.69, 9.68, 38.25], [2.16, 10.87, 38.25], [3.34, 8.5, 38.25], [3.58, 8.18, 35.34], [4.5, 0.27, 35.55], [4.95, 10.13, 31.97], [2.07, 10.78, 33.58], [3.61, 8.16, 32.85]], "largest_force_eV_per_A": 0.062}, "notes_on_the_results": {"warnings": ["Ba₃SnO has few states at its Fermi level, which its faces, strain or doping can therefore move, and it's calculated without spin–orbit coupling.", "The joined cell has rearranged, moving an atom of O in Ba₃SnO by 1.3 Å, and another search could end elsewhere.", "The crystals have begun to react or mix, and the values include that. These atoms have lost at least half of their shortest bonds to their own crystal, and are bonded to the other: 1 O of PbZrO₃ (from Zr to Ba) and 2 Ba of Ba₃SnO (from O to O)."]}, "run_times": ["structure search with the learned potential PET-MAD and D3 (315 atoms): 1,153 s on 16 vCPUs (Intel Xeon).", "r²SCAN+rVV10 potentials and edges of a bulk crystal in our DFT code (40 atoms): 16 s on 16 vCPUs (Intel Xeon).", "HSE06 band edges of a bulk crystal in our DFT code (40 atoms): 50 s on 60 vCPUs (AMD EPYC).", "r²SCAN+rVV10 relaxation of a slab in our DFT code, 7 runs (240 to 315 atoms): 390 to 4,401 s each on 16 vCPUs (AMD EPYC, Intel Xeon).", "r²SCAN+rVV10 single point of a slab in our DFT code, 4 runs (240 to 315 atoms): 258 to 709 s each on 16 vCPUs (Intel Xeon).", "r²SCAN+rVV10 relaxation of a slab in our DFT code, 2 runs (75 atoms): 425 to 479 s each on 16 vCPUs (Intel Xeon).", "r²SCAN+rVV10 single point of a slab in our DFT code, 2 runs (75 atoms): 238 to 288 s each on 16 vCPUs (Intel Xeon).", "r²SCAN+rVV10 relaxation of a slab in our DFT code, 2 runs (315 atoms): 3,688 to 5,472 s each on 60 vCPUs (Intel Xeon).", "r²SCAN+rVV10 single point of a slab in our DFT code (315 atoms): 2,792 s on 60 vCPUs (Intel Xeon)."]}